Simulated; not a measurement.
{"formula": "ScZn3P3", "space_group": "P6_3/mmc", "property": "lattice thermal conductivity", "of": {"temperature_K": 300}, "method": {"name": "harmonic phonons by finite displacements in r²SCAN", "program": "Our DFT code for the forces and phonopy 4.13 for the interpolation, with our own scripts for the force constants and sums", "known_error": "In our tests of r²SCAN, 11 of 136 crystals with a measured structure had an imaginary mode, and in 7 crystals whose lowest mode was at 20i to 73i cm⁻¹, VASP's lay within 9 cm⁻¹ of it."}, "caution": "Some of these results are doubtful; see the notes after them.", "values": {"conductivity_W_per_m_K": null}, "structure": {"cell": {"a": 3.906, "c": 19.37}, "sites": [["Sc", "2a", 0, 0, 0], ["Zn", "2c", "1/3", "2/3", 0.25], ["Zn", "4f", "1/3", "2/3", 0.6263], ["P", "2d", "1/3", "2/3", 0.75], ["P", "4f", "1/3", "2/3", 0.079]], "relaxed_in": "r²SCAN", "starting_structure": "a guess, made by putting other elements into another crystal's structure, and relaxing or resizing it with learned potentials"}, "ground_state": {"method": "r²SCAN", "program": "our DFT code", "energy_above_hull_meV_per_atom": 16, "magnetic_order": "none"}, "notes_on_the_results": {"notes": ["No conductivity was calculated, since the Boltzmann equation needs every phonon to be real.", "There are imaginary modes at 1 of the 4 wavevectors that were calculated. The lowest calculated mode is 17i cm⁻¹ at Γ. It has 87% of its kinetic energy on Zn and 11% on P, and moves the atoms mostly along c. Zn moves furthest. So the crystal would probably distort at 0 K, unless zero-point motion prevents it. Heat can make such a structure stable, which harmonic phonons can't show.", "The remaining notes are on the crystal's structure and ground state.", "In r²SCAN, a gap as narrow as this crystal's is often half the real one, or less."]}, "run_times": {"this_property": ["Our DFT code, r²SCAN single point (14 atoms, 432 k-points): 28 s on 4 vCPUs (AMD EPYC).", "Our DFT code, r²SCAN single point, 29 runs: from 34 s (14 atoms, 432 k-points) to 1.8 min (28 atoms, 216 k-points) on 16 vCPUs, summing to 37 min.", "Our DFT code, r²SCAN DFPT permittivity and Born charges with their ground state (14 atoms, 200 k-points, further k-points of its own for the field's response): 52 s on 16 vCPUs (AMD EPYC).", "phonopy, phonon spectrum and thermal properties from given force constants (14 atoms): 2 s on 4 vCPUs (AMD EPYC).", "phonopy, phonon density of states from given force constants (14 atoms): 2 s on 4 vCPUs (AMD EPYC).", "Together these used 10 vCPU-hours."]}}